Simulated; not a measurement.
{"formula": "Na8As2Po", "space_group": "Immm", "property": "orbital make-up of the electronic states", "method": {"name": "r²SCAN+rVV10, with Löwdin's projections of the states", "program": "our DFT code", "known_error": "In our tests on 61 crystals, our DFT code and VASP agreed within 0.05 eV on a centre and 1 point on a share nine times in ten, but another choice of orbitals often changes a share by 10 to 60% of itself, and typically moves a centre by 0.1 eV, or by 0.3 for an early metal's d and 0.7 for a metal's p."}, "notes": ["Our DFT code projects the states on free atoms' orbitals, made orthogonal by Löwdin's method, and our own script averages over energy, so counts and shares are approximate.", "A shell's centre is the mean energy of the middle 80% of its filled states, over all its element's atoms, and its marks are the means around their 10% and 90% points. Its count includes its share of the bonds, so a formally empty shell has one too.", "Energies are from the valence-band top, and states are counted down to −17 eV. A shell may have gaps between its marks, so its centre is a mean and needn't be a level. Weight in a distant band can pull a mark far out, and the centre too.", "The shares of the highest filled and the lowest empty state are means over any states that are degenerate with them. Those within 0.3 eV can differ, since a flatter band nearby can outweigh that state.", "These states are calculated without spin–orbit coupling, which would split Po 6p.", "The remaining notes are on the crystal's structure and ground state.", "Nearly all the compounds of Po from which the hull is built are copies of like elements' compounds, so a missing competing phase is likelier than usual."], "caution": "Some of these results are doubtful; see the notes after them.", "structure": {"cell": {"a": 4.923, "b": 7.455, "c": 14.964}, "sites": [["Na", "4g", 0, 0.3047, 0], ["Na", "4i", 0, 0, 0.1693], ["Na", "8l", 0, 0.2215, 0.3357], ["As", "4j", 0.5, 0, 0.3192], ["Po", "2b", 0, 0.5, 0.5]], "relaxed_in": "r²SCAN+rVV10", "starting_structure": "a guess, made by putting other elements into another crystal's structure, with its cell estimated from like compounds, by learned potentials and a fit to DFT's volumes"}, "values": {"filled_shells": {"As 4s": {"electrons_per_atom": 1.8, "centre_eV": -9.07, "lower_mark_eV": -9.2, "upper_mark_eV": -8.5}, "As 4p": {"electrons_per_atom": 4.8, "centre_eV": -0.9, "lower_mark_eV": -1.9, "upper_mark_eV": -0.3}, "Po 6p": {"electrons_per_atom": 5.2, "centre_eV": -2.41, "lower_mark_eV": -3.1, "upper_mark_eV": -1.1}}, "shares_within_0.3_eV_of_the_valence_band_top_percent": {"As 4p": 92, "Po 6p": 2, "the rest": 5}, "shares_within_0.3_eV_of_the_conduction_band_bottom_percent": {"As 4s": 18, "As 4p": 11, "Po 6p": 2, "the rest": 68}, "shares_of_the_highest_filled_state_percent": {"As 4p": 98, "the rest": 2}, "shares_of_the_lowest_empty_state_percent": {"As 4s": 21, "the rest": 78}}, "ground_state": {"method": "r²SCAN+rVV10", "program": "our DFT code", "energy_above_hull_meV_per_atom": 17, "magnetic_order": "none"}, "notes_on_the_results": {"notes": ["The rest of the states lies in shells that aren't named, such as most elements' outer s, or in no orbital, as between the atoms. At the conduction-band bottom it is so large that the named shells are a poor description. Most metals' empty p shells aren't projected on, so their neighbours' counts and shares take in part of that weight.", "The remaining notes are on the crystal's structure and ground state.", "Spin–orbit coupling narrows the gap in r²SCAN+rVV10 little, if at all. In our tests on such compounds of Pb, Bi or Po, that gap was typically 20 to 30% narrower than HSE06's, which may itself be too wide."]}, "run_times": {"this_property": ["Our DFT code, r²SCAN+rVV10 single point with density of states (11 atoms, 6×6×6 k-mesh, 12×12×12 k-mesh for the density of states): 31 s on 16 vCPUs (Intel Xeon)."]}}